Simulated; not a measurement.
{"property": "nucleation of a metal on a surface: a small cluster, flat against heaped", "metal": "Zn", "atoms": 5, "substrate": "bare TaC(100)", "series": ["Zn clusters on bare TaC(100), by the number of atoms", "Clusters of 5 atoms on bare TaC(100), by the metal", "Clusters of 5 Zn atoms, by the substrate"], "slab": "The slab was cut from the bulk crystal, with 4 atomic layers. The lowest 2 are held at the bulk's places. Its cell has 104 atoms. ", "method": "Plane-wave PAW DFT, with a dipole correction, a 3×3 k-mesh and 0.15 eV of Gaussian smearing, from which the energies are extrapolated to none. r²SCAN+rVV10 (cutoff 450 eV) chose the structures. RPBE (420 eV) and PBEsol (420 eV) relaxed those again wherever they give a value, with no wider search. All are on r²SCAN+rVV10's lattice. In the DFT code each final energy had a search for lower electronic states with collinear spins, which doesn't try every magnetic order. There is no spin–orbit, zero-point or thermal term, and no vibrations were calculated. The free atom is in each method's lowest state, which needn't be the real atom's.", "search": "The learned potentials PET-MAD-S v1.6.0 and PET-OMat-S v1.0.0 (with D3) and a third one relaxed 470 random, grown and altered starts, and any that split or came within 4.3 Å of its periodic image was dropped. r²SCAN+rVV10 at 450 eV on a 2×2 k-mesh shifted off Γ began to relax 22 of their low structures, and went on with 5, of which 3 had the full settings. A potential also chose some of the relaxations' steps, but every structure here ends on DFT's own forces (at most 0.06 eV/Å, or 0.08 in the other relaxed methods).", "definitions": "A cluster is heaped if an atom sits on top of others, or stands over 1.2 Å above one and clearly further from the slab, so an upright one counts. Any other is called flat, and can be tilted, puckered or even three-dimensional. Either may be a saddle. One under which a bond of the slab has parted counts apart, as reacted. Reactions, alloying and defects weren't searched for. But for their difference, the energies are of the lower of flat and heaped, and a positive binding is a gain.", "known_errors": "This method missed our own marks against measurements. In r²SCAN+rVV10, dimers' binding on metals had a median error of 47% (0.09 eV; always guessing the measured median gives 34%), too strong in 6 of 14, with the right sign in 10 of 11 changes over 0.1 eV. Lone atoms' binding, nearly all on metals, had a median error of 26% (0.53 eV; always guessing the measured median gives 15%), too strong in 21 of 26, with the right sign in 48 of 62 changes over 0.1 eV. Whether the flat cluster of six is the lower gave the observed wetting in 50 of 59 pairs, and wrongly said 'wets' in 9 and 'does not wet' in 0, while guessing that metals alone are wetted gets 50. No nitride, silica or passivated face was among these. A search of twice the effort from another seed, on 25 random pairs of this sort, ended over 0.1 eV lower for 8 of 129 structures and as much higher for 1 (by at most 1.2 eV, or 11% of that one's binding against free atoms). It found 6 forms that the first hadn't, and missed 3. With a denser mesh (and a metal one layer thicker) or a wider sheet, the binding per atom of 12 clusters of four against free atoms moved by at most 0.09 eV (2%). Heaped less flat moved by at most 0.11 eV (10% of its mean size), but for one case whose new search missed the lowest heap, by 2.0 eV.", "doubts": ["Some of these results are doubtful; see the notes after them."], "energies_eV": {"heaped less flat, for the whole cluster (positive if flat is lower)": {"r²SCAN+rVV10": -0.19, "RPBE": -0.06, "PBEsol": -0.21}, "binding per atom, against lone adatoms": {"r²SCAN+rVV10": 0.6, "RPBE": 0.34, "PBEsol": 0.58}, "binding of the last atom, against a lone adatom": {"r²SCAN+rVV10": 0.65, "RPBE": 0.45, "PBEsol": 0.66}, "energy per atom over the bulk metal": {"r²SCAN+rVV10": 0.38, "RPBE": 0.31, "PBEsol": 0.35}, "binding per atom, against free atoms": {"r²SCAN+rVV10": 1.31, "RPBE": 0.43, "PBEsol": 1.23}, "binding against two clusters, of 3 and 2 atoms": {"r²SCAN+rVV10": 0.91, "RPBE": 0.68, "PBEsol": 0.89}}, "agreement_on_the_sign": {"heaped less flat, for the whole cluster (positive if flat is lower)": "all 3 methods agree", "binding per atom, against lone adatoms": "all 3 methods agree"}, "structures_in_r²SCAN+rVV10": {"surface_cell_ang": [[11.35, 0.0], [0.0, 11.35]], "flat": {"shape": "a line", "raised_atoms": 0, "distances_between_neighbours_ang": [2.5, 2.5, 2.62, 2.62], "each_atom's_nearest_in_the_slab_ang": ["C 2.30", "C 2.15", "C 2.08", "C 2.15", "C 2.29"], "heights_over_the_clean_slab's_highest_atom_but_H_ang": [2.07, 2.03, 1.96, 2.02, 2.07], "largest_move_of_a_slab_atom_but_H_ang": 0.11, "bader_charge_e": 0.34, "atoms'_Hirshfeld_moments_muB": [0.0, 0.0, 0.0, 0.0, 0.0], "moment_of_the_cell_muB": 0.0, "work_function_eV": 4.22, "binding_within_the_cluster_lifted_off_and_frozen_eV": 0.34, "binding_of_that_frozen_cluster_to_the_slab_eV": 6.0, "distance_to_its_periodic_image_ang": 6.3, "atoms_from_its_middle_ang": ["Zn -4.25 2.86 0.04", "Zn -2.18 1.46 0.00", "Zn 0.00 0.00 -0.07", "Zn 2.18 -1.46 0.00", "Zn 4.25 -2.86 0.04"], "nearest_slab_atoms_ang": ["C 0.00 0.00 -2.15", "C 2.60 -1.74 -2.09", "C -2.61 1.75 -2.09", "C 5.23 -3.50 -1.93", "C -5.24 3.50 -1.93", "Ta 3.00 -3.98 -2.17", "Ta -3.01 3.99 -2.17", "Ta 4.82 -1.27 -2.18", "Ta -4.83 1.28 -2.18", "Ta -0.40 2.22 -2.17", "Ta 0.39 -2.22 -2.17", "Ta -2.22 -0.48 -2.17", "Ta 2.21 0.48 -2.17"]}, "heaped": {"shape": "three-dimensional", "raised_atoms": 1, "distances_between_neighbours_ang": [2.49, 2.49, 2.49, 2.49, 2.58, 2.58, 2.58, 2.58], "each_atom's_nearest_in_the_slab_ang": ["C 2.07", "Ta 3.90", "C 2.07", "C 2.07", "C 2.07"], "heights_over_the_clean_slab's_highest_atom_but_H_ang": [1.99, 3.68, 1.99, 1.99, 1.99], "largest_move_of_a_slab_atom_but_H_ang": 0.07, "bader_charge_e": 0.44, "atoms'_Hirshfeld_moments_muB": [0.0, 0.0, 0.0, 0.0, 0.0], "moment_of_the_cell_muB": 0.0, "work_function_eV": 4.25, "binding_within_the_cluster_lifted_off_and_frozen_eV": 0.96, "binding_of_that_frozen_cluster_to_the_slab_eV": 5.57, "distance_to_its_periodic_image_ang": 7.8, "atoms_from_its_middle_ang": ["Zn -0.37 1.79 -0.34", "Zn 0.00 0.00 1.35", "Zn 0.37 -1.79 -0.34", "Zn 1.79 0.37 -0.34", "Zn -1.79 -0.37 -0.34"], "nearest_slab_atoms_ang": ["C 2.21 0.44 -2.36", "C 0.44 -2.21 -2.36", "C -0.44 2.21 -2.36", "C -2.21 -0.44 -2.36", "Ta 0.00 0.00 -2.54", "Ta 2.66 -1.77 -2.46", "Ta 1.77 2.66 -2.46", "Ta -1.77 -2.66 -2.46", "Ta -2.66 1.77 -2.46"]}}, "lone_adatom": {"binding_against_the_free_atom_eV": {"r²SCAN+rVV10": 0.7, "RPBE": 0.1, "PBEsol": 0.65}, "in_r²SCAN+rVV10": {"each_atom's_nearest_in_the_slab_ang": ["C 2.34"], "heights_over_the_clean_slab's_highest_atom_but_H_ang": [2.12], "largest_move_of_a_slab_atom_but_H_ang": 0.05, "bader_charge_e": -0.03, "atoms'_Hirshfeld_moments_muB": [0.0], "moment_of_the_cell_muB": 0.0, "work_function_eV": 3.87}}, "free_atom's_unpaired_electrons": {"r²SCAN+rVV10": 0.0, "RPBE": 0.0, "PBEsol": 0.0}, "bulk_metal_cohesive_energy_eV": {"r²SCAN+rVV10": 1.69, "RPBE": 0.74, "PBEsol": 1.58}, "clean_slab_in_r²SCAN+rVV10": {"work_function_eV": 3.57}, "other_runs": "Those of the lone adatom, the clean slab and the other references are in this pair's record of two atoms, and each smaller cluster's in its own.", "notes_on_the_results": {"doubts": ["With 5 Zn a learned potential gave a lower structure that came too near its periodic image, such as an endless chain, so a larger cell may hold a lower and longer shape."]}, "run_times": ["relaxations with a learned potential, and not DFT, 5 runs (109 atoms): 1 to 25 s each on one shared H100.", "search for a cluster's structures on the learned potential PET-MAD-S v1.6.0 (109 atoms): 435 s on 8 vCPUs (AMD EPYC).", "search for a cluster's structures on the learned potential PET-OMat-S v1.0.0 (109 atoms): 334 s on 8 vCPUs (AMD EPYC).", "r²SCAN+rVV10 points of a first look at a cluster, in the DFT code, 7 runs (109 atoms): 12 to 24 s each on one H100.", "r²SCAN+rVV10 points of a first look at a cluster (first steps chosen on PET-OMat-S v1.0.0, corrected to them), in the DFT code, 10 runs (109 atoms): 18 to 23 s each on one H100.", "r²SCAN+rVV10 points of a first look at a cluster (first steps chosen on PET-MAD-S v1.6.0, corrected to them), in the DFT code, 5 runs (109 atoms): 19 to 29 s each on one H100.", "r²SCAN+rVV10 points that relax a cluster (first steps chosen on PET-OMat-S v1.0.0, corrected to them), in the DFT code (109 atoms): 23 s on one H100.", "r²SCAN+rVV10 points that relax a cluster (first steps chosen on PET-MAD-S v1.6.0, corrected to them), in the DFT code (109 atoms): 42 s on one H100.", "r²SCAN+rVV10 points that relax a cluster, with the search for lower states, in the DFT code, 2 runs (109 atoms): 54 to 55 s each on one H100.", "r²SCAN+rVV10 points that relax a cluster, with the search for lower states (first steps chosen on PET-MAD-S v1.6.0, corrected to them), in the DFT code (109 atoms): 58 s on one H100.", "RPBE points that relax a cluster, with the search for lower states, in the DFT code (109 atoms): 41 s on one H100.", "PBEsol points that relax a cluster, with the search for lower states, in the DFT code (109 atoms): 32 s on one H100.", "r²SCAN+rVV10 single points of a cluster lifted off its slab, with the search for lower states, in the DFT code, 2 runs (5 atoms): 10 to 14 s each on one H100.", "RPBE points that relax a cluster, with the search for lower states (first steps chosen on PET-MAD-S v1.6.0, corrected to them), in the DFT code (109 atoms): 49 s on one H100.", "PBEsol points that relax a cluster, with the search for lower states (first steps chosen on PET-MAD-S v1.6.0, corrected to them), in the DFT code (109 atoms): 36 s on one H100."]}